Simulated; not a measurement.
{"material": "F-43m HfPdSn(110) on Fm-3m CaF₂(110)", "family": "junctions of semiconductors and insulators", "design": {"substrate": "CaF2", "film": "HfPdSn", "fit": 1}, "method": "One abrupt interface between two stoichiometric slabs in vacuum, at 0 K, with the film strained to the substrate. Indices are on the axes of each space group's standard setting. Each crystal was relaxed beforehand in r²SCAN+rVV10 in VASP. The learned potential PET-MAD ranked its faces and endings, and with D3 chose the arrangement, and but for magnetic metals and some other magnets set the film's thinning and inner displacements and each slab's far face, which DFT holds as they are. r²SCAN+rVV10 in our DFT code (PAW, 480 eV, dipole correction) relaxed up to 6 Å on each side of the interface, and the same atoms of each slab alone, for up to three pairs of endings. The values are those of the pair with the highest work of separation less the cost of its two cuts, which is the potential's less what the bare slabs gain in DFT. Band edges are those of the unstrained bulk crystals in HSE06, plus any spin–orbit shift from r²SCAN in VASP, lined up by the atoms' potentials in each slab's middle, and followed to the interface along any field there.", "check_against_measurements": {"summary": "The valence offsets were compared with published measurements on 103 pairs, whatever face was measured, and the conduction offsets on 40, many of them derived from measured gaps. They were 0.91 and 0.93 eV off (root mean square). Half of the valence offsets were within 0.38 eV, but 19 missed by over 1 eV, and the worst by 3.9 eV. Sorted afterwards, those with a face that is said to be made neutral by a partly filled plane, or with a warning of a field, did no better than predicting no change, and those with a gap of over 6 eV were about 1.2 eV off. The work and the dipole are unchecked. About a fifth of the library was added after this comparison: most of its magnets, ordered alloys and semimetals, every crystal of over 24 atoms, and those with Pr, Nd or a noble gas.", "properties": {"valence offset": {"bar": "missed, with a mean error in a change of 0.92 eV, against a bar of 0.35 and 1.76 for predicting no change", "least_change_taken_as_resolved": "0.95 eV"}, "conduction offset": {"bar": "missed, with a mean error in a change of 0.70 eV, against a bar of 0.35 and 1.42 for predicting no change", "least_change_taken_as_resolved": "0.95 eV"}}}, "known_limit": "Our DFT code often warns that a k-mesh, which is shifted off Γ, lacks the crystal's symmetry. For 107 bulk crystals with that warning, the HSE06 gaps were within 0.1 eV of VASP's. Its effect on the slabs is untested.", "warnings": ["Nothing tests how far the two crystals would react in time, or whether this interface could be grown. Other faces, endings or oxygen contents can give very different values."], "caution": "Some of these results are doubtful; see the notes after them.", "substrate": {"formula": "CaF2", "space_group": "Fm-3m", "lattice_lengths_A": [5.427, 5.427, 5.427], "face": "(110)", "cells_in_the_ending": 1, "outer_planes_before_relaxing": "CaF₂, CaF₂ at 1.9 Å", "on_the_relaxed_bare_face": "each element's outermost atom lies at a depth of 0.0 Å for F and 0.2 Å for Ca", "hse06_gap_eV": 9.49, "r2scan_rvv10_gap_without_spin_orbit_coupling_eV": 7.94, "spin_orbit_coupling_included": false, "bare_ionisation_energy_eV": 8.78, "bare_electron_affinity_eV": -0.71}, "film": {"formula": "HfPdSn", "space_group": "F-43m", "lattice_lengths_A": [6.301, 6.301, 6.301], "face": "(110)", "cells_in_the_ending": 1, "outer_planes_before_relaxing": "HfPdSn, HfPdSn at 2.2 Å", "on_the_relaxed_bare_face": "each element's outermost atom lies at a depth of 0.0 Å for Sn, 0.3 Å for Pd and 0.3 Å for Hf", "note": "The lattice lengths are the unstrained crystal's, and the bare levels the strained film's.", "hse06_gap_eV": 0.58, "r2scan_rvv10_gap_without_spin_orbit_coupling_eV": 0.48, "spin_orbit_coupling_included": true, "bare_ionisation_energy_eV": 4.66, "bare_electron_affinity_eV": 4.08}, "fit": "3 cells of HfPdSn(110) on 4 of CaF₂(110), with [1-1-2] along [1-10], in 83.3 Å² and 210 atoms; the film is strained by −0.5% and −0.5% in the plane and +0.5% along its normal", "values": {"valence_offset_eV": 6.77, "conduction_offset_eV": -2.14, "work_of_separation_J_per_m2": 0.99, "shortest_distance_across_A": 2.0, "interface_dipole_eV": 2.65, "alignment": "straddling (type I), with the lower conduction edge in HfPdSn and the higher valence edge in HfPdSn"}, "standard_errors": {}, "definitions": {"valence_offset_eV": "The film's valence edge less the substrate's.", "conduction_offset_eV": "The film's conduction edge less the substrate's.", "work_of_separation_J_per_m2": "The energy to part the interface into two relaxed slabs, with the film still strained.", "shortest_distance_across_A": "The shortest distance between an atom of the substrate and one of the film.", "interface_dipole_eV": "How far joining raises the film's levels against the substrate's, from where a common vacuum level puts them."}, "search": ["the learned potential PET-MAD, with D3's dispersion, relaxed 32 placings, and has a work of separation of 1.24 J/m² for this one", "CaF₂ ends, before relaxing and in one cell of its face, in CaF₂, CaF₂ at 1.9 Å", "HfPdSn ends, before relaxing and in one cell of its face, in HfPdSn, HfPdSn at 2.2 Å"], "other_endings": [], "bonding": "shortest distance across 2.00 Å (Hf–F, the film's atom first); contacts within 1.17 times their covalent radii and 0.7 Å of both atoms' shortest: Hf–F 3.6 per nm² at 2.00–2.15 Å, Pd–Ca 2.4 per nm² at 3.05–3.60 Å, Sn–Ca 2.4 per nm² at 3.29–3.31 Å", "structure": {"cell_A": [[7.675, 0.0, 0.0], [0.0, 10.854, 0.0], [0.0, 0.0, 53.76]], "symbols": "Ca F F Ca F F Ca F F Ca F F Ca F F Ca F F Ca F F Ca F F Ca F F Ca F F Ca F F Ca F F Ca F F Ca F F Ca F F Ca F F Ca F F Ca F F Ca F F Ca F F Ca F F Ca F F Ca F F Ca F F Ca F F Ca F F Ca F F Ca F F Ca F F Ca F F Ca F F Ca F F Ca F F Ca F F Ca F F Ca F F Ca F F Ca F F Ca F F Ca F F Hf Pd Sn Hf Pd Sn Hf Pd Sn Hf Pd Sn Hf Pd Sn Hf Pd Sn Hf Pd Sn Hf Pd Sn Hf Pd Sn Hf Pd Sn Hf Pd Sn Hf Pd Sn Hf Pd Sn Hf Pd Sn Hf Pd Sn Hf Pd Sn Hf Pd Sn Hf Pd Sn Hf Pd Sn Hf Pd Sn Hf Pd Sn Hf Pd Sn Hf Pd Sn Hf Pd Sn Hf Pd Sn Hf Pd Sn Hf Pd Sn Hf Pd Sn Hf Pd Sn Hf Pd Sn", "substrate_atoms": 120, "positions_from_the_learned_potential_A": [[1.92, 2.71, 6.72], [0.0, 4.0, 6.54], [0.0, 1.43, 6.53], [0.0, 10.85, 8.39], [1.92, 1.35, 8.5], [1.92, 4.08, 8.5], [1.92, 2.71, 10.42], [0.0, 4.07, 10.38], [0.0, 1.35, 10.38], [0.0, 0.0, 12.31], [1.92, 1.36, 12.31], [1.92, 4.07, 12.31], [1.92, 2.71, 14.23], [0.0, 4.07, 14.23], [0.0, 1.36, 14.23], [0.0, 0.0, 16.15], [1.92, 1.36, 16.15], [1.92, 4.07, 16.15], [1.92, 2.71, 18.07], [0.0, 4.07, 18.07], [0.0, 1.36, 18.07], [0.03, 0.0, 19.96], [1.93, 1.34, 19.96], [1.92, 4.1, 19.94], [1.94, 2.77, 21.75], [0.01, 4.0, 21.79], [0.22, 1.29, 22.05], [7.45, 10.82, 23.8], [3.58, 2.09, 25.02], [1.92, 3.9, 23.69], [1.92, 8.14, 6.72], [0.0, 9.43, 6.54], [0.0, 6.85, 6.53], [0.0, 5.43, 8.39], [1.92, 6.78, 8.5], [1.92, 9.5, 8.5], [1.92, 8.14, 10.42], [0.0, 9.5, 10.38], [0.0, 6.78, 10.38], [0.0, 5.43, 12.31], [1.92, 6.78, 12.31], [1.92, 9.5, 12.31], [1.92, 8.14, 14.23], [0.0, 9.5, 14.23], [0.0, 6.78, 14.23], [0.0, 5.43, 16.15], [1.92, 6.78, 16.15], [1.92, 9.5, 16.15], [1.92, 8.14, 18.07], [0.0, 9.5, 18.07], [0.0, 6.78, 18.07], [7.64, 5.42, 19.91], [1.94, 6.75, 20.05], [1.93, 9.46, 20.04], [1.94, 8.0, 21.89], [0.14, 9.43, 22.07], [7.56, 6.73, 21.95], [0.14, 5.25, 23.7], [1.9, 6.71, 23.74], [1.78, 10.36, 24.8], [5.76, 2.71, 6.72], [3.84, 4.0, 6.54], [3.84, 1.43, 6.53], [3.84, 10.85, 8.39], [5.76, 1.35, 8.5], [5.76, 4.08, 8.5], [5.76, 2.71, 10.42], [3.84, 4.07, 10.38], [3.84, 1.35, 10.38], [3.84, 0.0, 12.31], [5.76, 1.36, 12.31], [5.76, 4.07, 12.31], [5.76, 2.71, 14.23], [3.84, 4.07, 14.23], [3.84, 1.36, 14.23], [3.84, 0.0, 16.15], [5.76, 1.36, 16.15], [5.76, 4.07, 16.15], [5.76, 2.71, 18.07], [3.84, 4.07, 18.07], [3.84, 1.36, 18.07], [3.81, 0.0, 19.98], [5.76, 1.35, 20.12], [5.75, 4.08, 19.99], [5.72, 2.78, 21.95], [3.82, 4.06, 21.85], [3.65, 1.29, 22.08], [4.01, 0.01, 23.97], [5.77, 1.32, 23.68], [5.75, 4.33, 23.69], [5.76, 8.14, 6.72], [3.84, 9.43, 6.54], [3.84, 6.85, 6.53], [3.84, 5.43, 8.39], [5.76, 6.78, 8.5], [5.76, 9.5, 8.5], [5.76, 8.14, 10.42], [3.84, 9.5, 10.38], [3.84, 6.78, 10.38], [3.84, 5.43, 12.31], [5.76, 6.78, 12.31], [5.76, 9.5, 12.31], [5.76, 8.14, 14.23], [3.84, 9.5, 14.23], [3.84, 6.78, 14.23], [3.84, 5.43, 16.15], [5.76, 6.78, 16.15], [5.76, 9.5, 16.15], [5.76, 8.14, 18.07], [3.84, 9.5, 18.07], [3.84, 6.78, 18.07], [3.87, 5.42, 19.92], [5.74, 6.83, 20.0], [5.75, 9.53, 20.12], [5.76, 8.17, 21.9], [3.66, 9.47, 22.15], [4.0, 6.74, 22.08], [3.7, 5.29, 23.86], [6.54, 6.75, 24.82], [5.74, 9.43, 23.79], [0.07, 2.83, 46.92], [0.07, 5.54, 46.95], [5.12, 4.69, 47.23], [3.93, 2.81, 44.84], [1.37, 1.91, 44.76], [6.49, 1.0, 44.78], [0.09, 2.82, 42.55], [5.2, 1.91, 42.55], [5.2, 4.63, 42.55], [6.48, 6.43, 40.31], [1.36, 1.91, 40.31], [6.48, 1.01, 40.31], [0.09, 2.82, 38.07], [5.2, 1.91, 38.07], [5.2, 4.63, 38.07], [3.92, 2.82, 35.83], [1.36, 1.91, 35.83], [1.36, 4.63, 35.83], [0.09, 2.82, 33.59], [0.09, 5.53, 33.59], [5.2, 4.63, 33.59], [3.93, 2.82, 31.36], [1.37, 1.91, 31.36], [6.47, 1.01, 31.37], [0.07, 2.85, 29.14], [5.19, 1.91, 29.15], [5.22, 4.62, 29.13], [3.84, 2.81, 26.85], [1.29, 1.94, 27.07], [6.43, 1.08, 26.84], [2.63, 6.45, 46.92], [2.63, 9.16, 46.95], [0.0, 8.3, 47.23], [6.49, 6.43, 44.84], [3.93, 5.53, 44.76], [1.37, 4.62, 44.78], [2.64, 6.43, 42.55], [0.09, 5.53, 42.55], [0.08, 8.25, 42.55], [1.37, 10.05, 40.31], [3.92, 5.53, 40.31], [1.36, 4.63, 40.31], [2.64, 6.43, 38.07], [0.09, 5.53, 38.07], [0.08, 8.25, 38.07], [6.48, 6.43, 35.83], [3.92, 5.53, 35.83], [3.92, 8.25, 35.83], [2.64, 6.43, 33.59], [2.64, 9.15, 33.59], [0.08, 8.25, 33.59], [6.48, 6.43, 31.36], [3.92, 5.53, 31.36], [1.36, 4.63, 31.37], [2.64, 6.43, 29.11], [0.08, 5.55, 29.15], [0.1, 8.24, 29.1], [6.41, 6.49, 26.8], [3.92, 5.49, 26.97], [1.27, 4.69, 26.82], [5.19, 10.07, 46.92], [5.19, 1.92, 46.95], [2.56, 1.07, 47.23], [1.37, 10.05, 44.84], [6.49, 9.14, 44.76], [3.93, 8.24, 44.78], [5.2, 10.05, 42.55], [2.64, 9.15, 42.55], [2.64, 1.01, 42.55], [3.92, 2.82, 40.31], [6.48, 9.15, 40.31], [3.92, 8.25, 40.31], [5.2, 10.05, 38.07], [2.64, 9.15, 38.07], [2.64, 1.01, 38.07], [1.37, 10.05, 35.83], [6.48, 9.15, 35.83], [6.48, 1.01, 35.83], [5.2, 10.05, 33.59], [5.2, 1.91, 33.59], [2.64, 1.01, 33.59], [1.36, 10.05, 31.37], [6.48, 9.14, 31.35], [3.92, 8.25, 31.36], [5.2, 10.03, 29.1], [2.64, 9.14, 29.14], [2.66, 0.99, 29.14], [1.4, 10.08, 26.87], [6.48, 9.2, 26.97], [3.85, 8.26, 26.77]], "relaxed_positions_A": [[1.92, 2.71, 6.72], [0.0, 4.0, 6.54], [0.0, 1.43, 6.53], [0.0, 10.85, 8.39], [1.92, 1.35, 8.5], [1.92, 4.08, 8.5], [1.92, 2.71, 10.42], [0.0, 4.07, 10.38], [0.0, 1.35, 10.38], [0.0, 0.0, 12.31], [1.92, 1.36, 12.31], [1.92, 4.07, 12.31], [1.92, 2.71, 14.23], [0.0, 4.07, 14.23], [0.0, 1.36, 14.23], [0.0, 0.0, 16.15], [1.92, 1.36, 16.15], [1.92, 4.07, 16.15], [1.92, 2.71, 18.07], [0.0, 4.07, 18.07], [0.0, 1.36, 18.07], [0.03, -0.01, 20.02], [1.92, 1.33, 19.9], [1.91, 4.1, 19.9], [1.93, 2.74, 21.74], [-0.01, 3.96, 21.74], [0.25, 1.25, 21.99], [7.45, 10.83, 23.81], [3.67, 2.17, 24.91], [1.92, 3.89, 23.6], [1.92, 8.14, 6.72], [0.0, 9.43, 6.54], [0.0, 6.85, 6.53], [0.0, 5.43, 8.39], [1.92, 6.78, 8.5], [1.92, 9.5, 8.5], [1.92, 8.14, 10.42], [0.0, 9.5, 10.38], [0.0, 6.78, 10.38], [0.0, 5.43, 12.31], [1.92, 6.78, 12.31], [1.92, 9.5, 12.31], [1.92, 8.14, 14.23], [0.0, 9.5, 14.23], [0.0, 6.78, 14.23], [0.0, 5.43, 16.15], [1.92, 6.78, 16.15], [1.92, 9.5, 16.15], [1.92, 8.14, 18.07], [0.0, 9.5, 18.07], [0.0, 6.78, 18.07], [7.64, 5.42, 19.96], [1.93, 6.76, 20.02], [1.92, 9.46, 19.99], [1.93, 8.0, 21.91], [0.14, 9.42, 22.01], [7.54, 6.71, 21.91], [0.12, 5.21, 23.73], [1.9, 6.63, 23.62], [1.79, 10.41, 24.74], [5.76, 2.71, 6.72], [3.84, 4.0, 6.54], [3.84, 1.43, 6.53], [3.84, 10.85, 8.39], [5.76, 1.35, 8.5], [5.76, 4.08, 8.5], [5.76, 2.71, 10.42], [3.84, 4.07, 10.38], [3.84, 1.35, 10.38], [3.84, 0.0, 12.31], [5.76, 1.36, 12.31], [5.76, 4.07, 12.31], [5.76, 2.71, 14.23], [3.84, 4.07, 14.23], [3.84, 1.36, 14.23], [3.84, 0.0, 16.15], [5.76, 1.36, 16.15], [5.76, 4.07, 16.15], [5.76, 2.71, 18.07], [3.84, 4.07, 18.07], [3.84, 1.36, 18.07], [3.81, -0.02, 20.07], [5.76, 1.35, 20.07], [5.74, 4.09, 19.93], [5.7, 2.78, 21.91], [3.8, 4.02, 21.76], [3.6, 1.25, 22.02], [4.03, -0.0, 24.07], [5.75, 1.24, 23.44], [5.71, 4.36, 23.54], [5.76, 8.14, 6.72], [3.84, 9.43, 6.54], [3.84, 6.85, 6.53], [3.84, 5.43, 8.39], [5.76, 6.78, 8.5], [5.76, 9.5, 8.5], [5.76, 8.14, 10.42], [3.84, 9.5, 10.38], [3.84, 6.78, 10.38], [3.84, 5.43, 12.31], [5.76, 6.78, 12.31], [5.76, 9.5, 12.31], [5.76, 8.14, 14.23], [3.84, 9.5, 14.23], [3.84, 6.78, 14.23], [3.84, 5.43, 16.15], [5.76, 6.78, 16.15], [5.76, 9.5, 16.15], [5.76, 8.14, 18.07], [3.84, 9.5, 18.07], [3.84, 6.78, 18.07], [3.86, 5.43, 19.97], [5.74, 6.82, 19.95], [5.75, 9.51, 20.08], [5.76, 8.14, 21.94], [3.68, 9.45, 22.08], [4.0, 6.71, 22.01], [3.67, 5.26, 23.86], [6.48, 6.72, 24.74], [5.75, 9.43, 23.73], [0.08, 2.87, 46.85], [0.08, 5.57, 46.88], [5.13, 4.72, 47.16], [3.94, 2.85, 44.77], [1.38, 1.94, 44.69], [6.5, 1.04, 44.71], [0.09, 2.85, 42.48], [5.21, 1.95, 42.48], [5.21, 4.66, 42.48], [6.49, 6.47, 40.24], [1.37, 1.95, 40.24], [6.48, 1.05, 40.24], [0.09, 2.85, 38.0], [5.21, 1.95, 38.0], [5.21, 4.66, 38.0], [3.93, 2.85, 35.76], [1.37, 1.95, 35.77], [1.37, 4.66, 35.76], [0.09, 2.85, 33.53], [0.09, 5.57, 33.53], [5.21, 4.66, 33.52], [3.94, 2.85, 31.28], [1.38, 1.95, 31.29], [6.49, 1.04, 31.29], [0.1, 2.86, 29.04], [5.2, 1.95, 29.07], [5.24, 4.65, 29.06], [3.88, 2.83, 26.79], [1.37, 1.95, 26.97], [6.49, 1.06, 26.78], [2.64, 6.48, 46.85], [2.64, 9.19, 46.88], [0.01, 8.34, 47.16], [6.5, 6.47, 44.77], [3.94, 5.56, 44.69], [1.38, 4.66, 44.71], [2.65, 6.47, 42.48], [0.09, 5.57, 42.48], [0.09, 8.28, 42.48], [1.37, 10.09, 40.24], [3.93, 5.57, 40.24], [1.37, 4.66, 40.24], [2.65, 6.47, 38.0], [0.09, 5.57, 38.0], [0.09, 8.28, 38.0], [6.49, 6.47, 35.76], [3.93, 5.57, 35.77], [3.93, 8.28, 35.76], [2.65, 6.47, 33.53], [2.65, 9.18, 33.53], [0.09, 8.28, 33.52], [6.48, 6.47, 31.29], [3.93, 5.56, 31.29], [1.37, 4.67, 31.29], [2.65, 6.46, 29.02], [0.08, 5.58, 29.08], [0.11, 8.26, 29.06], [6.43, 6.53, 26.75], [3.95, 5.52, 26.89], [1.3, 4.72, 26.77], [5.2, 10.1, 46.85], [5.2, 1.96, 46.88], [2.57, 1.1, 47.16], [1.38, 10.08, 44.77], [6.49, 9.18, 44.69], [3.94, 8.28, 44.71], [5.21, 10.09, 42.48], [2.65, 9.18, 42.48], [2.65, 1.05, 42.48], [3.93, 2.85, 40.24], [6.49, 9.18, 40.24], [3.93, 8.28, 40.24], [5.21, 10.09, 38.0], [2.65, 9.18, 38.0], [2.65, 1.05, 38.0], [1.37, 10.09, 35.76], [6.49, 9.18, 35.77], [6.48, 1.05, 35.76], [5.21, 10.09, 33.53], [5.21, 1.95, 33.53], [2.65, 1.05, 33.52], [1.37, 10.09, 31.29], [6.49, 9.18, 31.29], [3.92, 8.28, 31.29], [5.22, 10.06, 29.02], [2.64, 9.18, 29.07], [2.68, 1.03, 29.08], [1.42, 10.1, 26.83], [6.54, 9.2, 26.89], [3.89, 8.3, 26.74]], "largest_force_eV_per_A": 0.023}, "notes_on_the_results": {"warnings": ["Alone, the slab of HfPdSn has states deep in its gap, as a face that isn't fully reconstructed does. Its bare levels, the dipole and the work may therefore be far from a real surface's, and so may the line-up where the crystals hardly bond.", "The joined cell has next to no gap in r²SCAN, so the offsets depend on how the states there are filled.", "The joined cell has rearranged, moving an atom of F in CaF₂ by 2.2 Å, and another search could end elsewhere.", "The crystals have begun to react or mix, and the values include that. These atoms have lost at least half of their shortest bonds to their own crystal, and are bonded to the other: 2 F of CaF₂ (from Ca to Hf)."]}, "run_times": ["structure search with the learned potential PET-MAD and D3 (210 atoms): 602 s on 16 vCPUs (AMD EPYC).", "r²SCAN+rVV10 potentials and edges of a bulk crystal in our DFT code, 2 runs (3 atoms): 9 to 12 s each on 16 vCPUs (Intel Xeon).", "HSE06 band edges of a bulk crystal in our DFT code, 2 runs (3 atoms): 5 to 8 s each on 16 vCPUs (AMD EPYC, Intel Xeon).", "r²SCAN+rVV10 relaxation of a slab in our DFT code (210 atoms): 8,275 s on 16 vCPUs (Intel Xeon).", "r²SCAN+rVV10 relaxation of a slab in our DFT code, 3 runs (90 to 210 atoms): 110 to 1,024 s each on 16 vCPUs (Intel Xeon).", "r²SCAN+rVV10 single point of a slab in our DFT code, 3 runs (90 to 210 atoms): 66 to 1,606 s each on 16 vCPUs (Intel Xeon)."]}